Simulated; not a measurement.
{"formula": "Cs3MoS4", "space_group": "Pnma", "property": "orbital make-up of the electronic states", "method": {"name": "r²SCAN+rVV10, with Löwdin's projections of the states", "program": "our DFT code", "known_error": "In our tests on 61 crystals, our DFT code and VASP agreed within 0.05 eV on a centre and 1 point on a share nine times in ten, but another choice of orbitals often changes a share by 10 to 60% of itself, and typically moves a centre by 0.1 eV, or by 0.3 for an early metal's d and 0.7 for a metal's p."}, "notes": ["Our DFT code projects the states on free atoms' orbitals, made orthogonal by Löwdin's method, and our own script averages over energy, so counts and shares are approximate.", "A shell's centre is the mean energy of the middle 80% of its filled states, over all its element's atoms, and its marks are the means around their 10% and 90% points. Its count includes its share of the bonds, so a formally empty shell has one too.", "Energies are from the valence-band top, and states are counted down to −17 eV. A shell may have gaps between its marks, so its centre is a mean and needn't be a level. Weight in a distant band can pull a mark far out, and the centre too.", "The shares of the highest filled and the lowest empty state are means over any states that are degenerate with them. Those within 0.3 eV can differ, since a flatter band nearby can outweigh that state.", "The rest of the states lies in shells that aren't named, such as most elements' outer s, or in no orbital, as between the atoms. Most metals' empty p shells aren't projected on, so their neighbours' counts and shares take in part of that weight.", "The empty d shell of Cs isn't projected on, so the other atoms' shares take in part of that weight.", "These states are calculated without spin–orbit coupling, which would split Cs 5p.", "The remaining notes are on the crystal's structure and ground state.", "r²SCAN+rVV10 can choose the wrong magnetic order, or give one to a crystal that really has none."], "caution": "The crystal's structure or ground state is in some doubt; see the notes after the results.", "values": {"filled_shells": {"Cs 5p": {"electrons_per_atom": 6.0, "centre_eV": -9.3, "lower_mark_eV": -9.8, "upper_mark_eV": -9.0}, "Mo 4d": {"electrons_per_atom": 4.9, "centre_eV": null, "lower_mark_eV": null, "upper_mark_eV": -1.8}, "S 3p": {"electrons_per_atom": 4.8, "centre_eV": -3.27, "lower_mark_eV": -4.4, "upper_mark_eV": -2.1}}, "shares_within_0.3_eV_of_the_valence_band_top_percent": {"Mo 4d": 48, "S 3p": 43, "the rest": 9}, "shares_within_0.3_eV_of_the_conduction_band_bottom_percent": {"Mo 4d": 52, "S 3p": 39, "the rest": 9}, "shares_of_the_highest_filled_state_percent": {"Mo 4d": 47, "S 3p": 45, "the rest": 8}, "shares_of_the_lowest_empty_state_percent": {"Mo 4d": 52, "S 3p": 35, "the rest": 13}}, "structure": {"cell": {"a": 9.813, "b": 11.365, "c": 9.889}, "sites": [["Cs", "4c", 0.1513, 0.25, 0.085], ["Cs", "8d", 0.0424, 0.5391, 0.294], ["Mo", "4c", 0.2259, 0.25, 0.5185], ["S", "4c", 0.0157, 0.25, 0.4278], ["S", "4c", 0.212, 0.25, 0.7442], ["S", "8d", 0.1699, 0.5835, 0.9579]], "relaxed_in": "r²SCAN+rVV10", "starting_structure": "a guess, made by putting other elements into another crystal's structure, and relaxing or resizing it with learned potentials"}, "ground_state": {"method": "r²SCAN+rVV10", "program": "our DFT code", "energy_above_hull_meV_per_atom": 0, "magnetic_order": "antiferromagnetic"}, "notes_on_the_results": {"notes": ["Part of Mo 4d lies far down, among the s bands, which pull its lower mark down to −8.3 eV, and can pull its centre too, which comes out at −4.21 eV, so neither is given as a value.", "The highest energy at which Cs 5p holds most of the states is −8.92 eV, and the next band begins 4.25 eV above that.", "The remaining notes are on the crystal's structure and ground state.", "Calculated moments can open a gap as narrow as this crystal's in one that is really a metal, as r²SCAN's do in TaSe₂, though a real gap may also be wider."]}, "run_times": {"this_property": ["Our DFT code, r²SCAN+rVV10 single point with density of states (32 atoms, 3×3×3 k-mesh, 180-point k-mesh for the density of states, spin-polarised): 4.9 min on 16 vCPUs (AMD EPYC)."]}}